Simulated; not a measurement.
{"material": "amorphous Sb₁₃As₁₁Si₆S₅₃.₉Se₁₆.₁", "family": "chalcogenide glasses", "design": {"Ge": 0, "As": 11, "Sb": 13, "Si": 6, "Ga": 0, "chalcogens": {"S": 77, "Se": 23}}, "nominal_atomic_percent": {"Sb": 13, "As": 11, "Si": 6, "S": 53.9, "Se": 16.1}, "method": "One small cell of this glass. Two learned potentials were used, both NEPs fitted to r²SCAN-D3. The second is the first, fitted further with 1,739 structures of Sb with S, Se or Te. The second quenched this cell from the melt, at the density of its own larger glasses. The first's quench, which is also among the runs, only gave the glass's own record its density. r²SCAN-D3 in the DFT code relaxed the atoms without spin, with the volume held, and HSE06 was run on the result. A gap lies between a cell's highest filled and lowest empty levels at Γ. The gap without tail states leaves about four orbitals per hundred atoms out of each band. The formation energy is from the elements' crystals, with no correction. The quench is many orders of magnitude faster than any real melt's, and the glass has no hydrogen or pores, so a deposited film may be denser or lighter. This composition may crystallise or unmix when it is really melted. The potentials' structures are approximate, which can leave the gaps a little too narrow, and the second's haven't been compared with measurements. No glass with Sb and without Ge was compared with measurements.", "check_against_measurements": "None of these values has been checked against measurements.", "atoms_in_the_cell": {"As": 9, "S": 44, "Sb": 11, "Se": 13, "Si": 5}, "shows_crystalline_order": false, "formation_energy_ev_per_atom": -0.185, "r2scan_gap_ev": null, "r2scan_gap_without_tail_states_ev": 1.858, "hse06_gap_ev": null, "hse06_gap_without_tail_states_ev": 2.445, "relaxation": {"converged": true, "largest_force_left_ev_per_angstrom": 0.036}, "structure_from_the_learned_potential": {"cubic_cell_side_angstrom": 13.19, "positions_angstrom": {"As": [[0.346, 10.517, 2.024], [11.393, 13.087, 2.4], [11.258, 2.122, 5.674], [2.085, 9.065, 12.597], [6.136, 10.676, 3.912], [9.949, 7.958, 12.582], [4.847, 4.677, 9.076], [1.899, 9.625, 8.224], [1.32, 8.269, 5.095]], "S": [[2.102, 2.871, 8.364], [4.56, 7.82, 9.58], [2.619, 4.416, 9.617], [8.763, 2.749, 10.854], [8.924, 12.897, 12.941], [9.61, 0.664, 5.232], [4.622, 5.078, 1.591], [3.526, 0.956, 11.02], [10.625, 11.462, 10.268], [10.23, 8.307, 9.22], [9.036, 6.117, 11.58], [4.078, 12.733, 0.773], [0.703, 3.397, 13.133], [5.117, 9.991, 7.047], [6.63, 4.155, 5.857], [3.41, 12.949, 7.955], [8.55, 10.818, 6.881], [0.178, 8.836, 0.545], [4.468, 1.884, 3.178], [5.6, 4.685, 11.183], [11.114, 3.147, 3.619], [12.007, 6.018, 1.012], [4.11, 11.705, 4.069], [5.519, 2.512, 8.717], [12.941, 0.632, 5.152], [6.824, 2.41, 0.51], [1.523, 1.613, 5.354], [0.16, 13.114, 9.429], [1.609, 7.643, 7.235], [12.564, 12.105, 0.729], [6.396, 0.174, 6.488], [3.072, 7.191, 4.028], [9.945, 5.152, 8.218], [0.828, 10.951, 6.646], [6.998, 12.518, 2.86], [7.315, 7.332, 7.08], [10.189, 1.874, 9.67], [12.336, 5.641, 10.601], [12.021, 10.796, 7.137], [10.099, 11.26, 2.795], [4.522, 6.835, 5.371], [0.306, 9.546, 9.881], [9.191, 7.556, 1.509], [6.091, 11.624, 10.093]], "Sb": [[7.444, 3.307, 3.675], [9.743, 7.296, 7.033], [6.589, 9.006, 8.79], [8.647, 0.026, 7.417], [5.086, 7.0, 11.856], [11.602, 0.378, 11.121], [1.209, 5.415, 1.242], [11.634, 4.27, 12.549], [4.429, 2.669, 0.832], [7.167, 1.003, 11.723], [3.717, 11.824, 10.123]], "Se": [[8.167, 9.517, 12.178], [1.424, 3.478, 4.219], [6.652, 5.422, 2.326], [4.524, 4.545, 5.561], [9.809, 1.237, 1.054], [11.614, 9.76, 3.329], [0.551, 4.901, 5.923], [12.851, 6.562, 4.535], [7.442, 8.874, 1.177], [3.582, 9.167, 1.316], [2.393, 6.669, 12.121], [9.659, 4.726, 4.041], [5.025, 10.749, 0.334]], "Si": [[3.668, 1.572, 8.974], [10.405, 6.281, 9.956], [6.569, 11.275, 6.217], [12.406, 11.219, 9.182], [4.944, 13.087, 2.694]]}}, "structure_relaxed_by_dft": {"cubic_cell_side_angstrom": 13.19, "positions_angstrom": {"As": [[0.382, 10.683, 2.312], [11.037, 12.883, 2.21], [11.414, 1.883, 5.228], [2.037, 9.112, 12.948], [5.91, 10.76, 4.094], [10.289, 7.879, 12.359], [4.848, 4.829, 9.211], [1.932, 9.813, 8.016], [1.135, 8.162, 5.063]], "S": [[1.955, 2.99, 8.475], [4.738, 8.31, 10.291], [2.591, 4.555, 9.649], [8.55, 2.801, 10.838], [8.645, 12.959, 12.689], [9.587, 0.632, 4.8], [4.707, 5.244, 1.905], [3.354, 0.995, 11.081], [10.452, 11.087, 10.143], [10.633, 7.972, 8.746], [9.427, 5.951, 11.368], [3.821, 12.87, 0.991], [0.895, 3.342, 12.8], [5.321, 10.017, 7.412], [6.939, 4.593, 5.919], [3.601, 13.096, 7.915], [8.688, 10.445, 6.378], [0.297, 8.711, 1.128], [4.277, 2.033, 3.292], [5.455, 4.683, 11.461], [11.212, 3.087, 3.302], [11.927, 5.739, 0.734], [3.901, 11.845, 4.365], [5.361, 2.7, 8.686], [13.134, 0.66, 4.326], [6.774, 2.426, 0.795], [1.404, 1.529, 5.502], [12.798, 0.081, 9.197], [1.386, 7.727, 7.212], [12.766, 12.127, 0.811], [6.87, 0.04, 6.917], [3.035, 7.184, 4.071], [9.954, 4.795, 7.996], [0.79, 11.237, 6.612], [6.757, 12.588, 2.993], [7.08, 6.935, 8.139], [9.752, 1.706, 9.596], [12.599, 5.444, 10.231], [12.013, 10.714, 6.932], [9.952, 10.917, 2.157], [4.538, 7.14, 5.414], [0.495, 9.831, 9.76], [9.534, 7.437, 1.265], [6.422, 11.965, 10.408]], "Sb": [[7.411, 3.416, 3.752], [9.209, 6.922, 6.983], [6.847, 9.148, 9.234], [9.283, 12.788, 7.035], [5.024, 6.904, 12.361], [11.051, 0.153, 11.041], [1.124, 5.266, 1.022], [11.746, 4.07, 12.097], [4.444, 2.935, 0.901], [6.792, 1.211, 11.702], [4.017, 11.946, 10.109]], "Se": [[8.418, 9.453, 12.168], [1.839, 3.527, 4.732], [6.889, 5.495, 2.238], [4.776, 4.941, 5.982], [9.678, 1.19, 0.899], [11.486, 10.18, 3.543], [0.227, 4.74, 6.037], [12.734, 6.388, 4.56], [7.553, 8.447, 0.964], [3.827, 9.298, 1.384], [2.224, 6.804, 12.148], [9.746, 4.602, 3.944], [4.848, 11.071, 0.204]], "Si": [[3.519, 1.654, 9.076], [10.663, 6.024, 9.574], [6.682, 11.207, 6.318], [12.248, 11.25, 9.015], [4.727, 13.188, 2.937]]}}, "notes_on_the_results": {"why_null": "Values of r2scan_gap_ev and hse06_gap_ev that aren't known to be sound are left out."}, "run_times": ["the first learned potential's quench at 0.5 K/ps in LAMMPS, 4 melts to a run, 4 runs (399 to 401 atoms): 5,853 to 6,442 s each on 4 vCPUs (AMD EPYC).", "the second learned potential's quench at 0.5 K/ps in LAMMPS, 16 melts to a run: 7,952 s on 16 vCPUs (AMD EPYC).", "the second learned potential's quench of small cells in LAMMPS, 6 cells to a run: 111 s on 8 vCPUs (AMD EPYC).", "r²SCAN-D3 relaxation of the atoms in the DFT code, 6 cells to a run: 456 s on 16 vCPUs (Intel Xeon).", "HSE06 single point, 6 cells to a run: 186 s on 16 vCPUs (Intel Xeon).", "r²SCAN-D3 single point, 6 cells to a run: 146 s on 16 vCPUs (Intel Xeon)."]}